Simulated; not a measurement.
{"material": "R-3m Sb₂Te₂Se(0001) on C2/c Nb₂O₅(100)", "family": "junctions of semiconductors and insulators", "design": {"substrate": "Nb2O5", "film": "Sb2Te2Se", "fit": 1}, "method": "One abrupt interface between two stoichiometric slabs in vacuum, at 0 K, with the film strained to the substrate. Indices are on the axes of each space group's standard setting. Each crystal was relaxed beforehand in r²SCAN+rVV10 in VASP. The learned potential PET-MAD ranked its faces and endings, and with D3 chose the arrangement, and but for magnetic metals and some other magnets set the film's thinning and inner displacements and each slab's far face, which DFT holds as they are. r²SCAN+rVV10 in our DFT code (PAW, 480 eV, dipole correction) relaxed up to 6 Å on each side of the interface, and the same atoms of each slab alone, for up to three pairs of endings. The values are those of the pair with the highest work of separation less the cost of its two cuts, which is the potential's less what the bare slabs gain in DFT. Band edges are those of the unstrained bulk crystals in HSE06, plus any spin–orbit shift, lined up by the atoms' potentials in each slab's middle, and followed to the interface along any field there. The spin–orbit shifts of Sb₂Te₂Se are HSE06's own, on that build. They're how far the whole zone's edges move, against the mean potential, when the coupling is turned on. The spin–orbit shifts of Nb₂O₅ are from r²SCAN in VASP.", "check_against_measurements": {"summary": "The valence offsets were compared with published measurements on 103 pairs, whatever face was measured, and the conduction offsets on 40, many of them derived from measured gaps. They were 0.91 and 0.93 eV off (root mean square). Half of the valence offsets were within 0.38 eV, but 19 missed by over 1 eV, and the worst by 3.9 eV. Sorted afterwards, those with a face that is said to be made neutral by a partly filled plane, or with a warning of a field, did no better than predicting no change, and those with a gap of over 6 eV were about 1.2 eV off. The work and the dipole are unchecked. About a fifth of the library was added after this comparison: most of its magnets, ordered alloys and semimetals, every crystal of over 24 atoms, and those with Pr, Nd or a noble gas.", "properties": {"valence offset": {"bar": "missed, with a mean error in a change of 0.92 eV, against a bar of 0.35 and 1.76 for predicting no change", "least_change_taken_as_resolved": "0.95 eV"}, "conduction offset": {"bar": "missed, with a mean error in a change of 0.70 eV, against a bar of 0.35 and 1.42 for predicting no change", "least_change_taken_as_resolved": "0.95 eV"}}}, "known_limit": "Our DFT code often warns that a k-mesh, which is shifted off Γ, lacks the crystal's symmetry. For 107 bulk crystals with that warning, the HSE06 gaps were within 0.1 eV of VASP's. Its effect on the slabs is untested.", "warnings": ["Nothing tests how far the two crystals would react in time, or whether this interface could be grown. Other faces, endings or oxygen contents can give very different values."], "caution": "Some of these results are doubtful; see the notes after them.", "substrate": {"formula": "Nb2O5", "space_group": "C2/c", "lattice_lengths_A": [12.77, 4.868, 5.545], "face": "(100)", "cells_in_the_ending": 1, "outer_planes_before_relaxing": "O₂, Nb₂ at 0.8 Å, O₂ at 1.2 Å, O₂ at 2.5 Å", "on_the_relaxed_bare_face": "each element's outermost atom lies at a depth of 0.0 Å for O and 0.8 Å for Nb", "hse06_gap_eV": 4.1, "r2scan_rvv10_gap_without_spin_orbit_coupling_eV": 3.09, "spin_orbit_coupling_included": true, "bare_ionisation_energy_eV": 8.77, "bare_electron_affinity_eV": 4.67}, "film": {"formula": "Sb2Te2Se", "space_group": "R-3m", "lattice_lengths_A": [4.199, 4.199, 30.421], "face": "(0001)", "cells_in_the_ending": 1, "outer_planes_before_relaxing": "Te, Sb at 1.7 Å", "on_the_relaxed_bare_face": "each element's outermost atom lies at a depth of 0.0 Å for Te, 1.7 Å for Sb and 3.5 Å for Se", "note": "The lattice lengths are the unstrained crystal's, and the bare levels the strained film's.", "hse06_gap_eV": null, "r2scan_rvv10_gap_without_spin_orbit_coupling_eV": 0.17, "spin_orbit_coupling_included": true, "bare_ionisation_energy_eV": null, "bare_electron_affinity_eV": null}, "fit": "7 cells of Sb₂Te₂Se(0001) on 4 of Nb₂O₅(100), with [5-4-10] along [001], in 108.0 Å² and 273 atoms; the film is strained by +1.2% and −0.2% in the plane and −0.3% along its normal", "values": {"valence_offset_eV": null, "conduction_offset_eV": null, "work_of_separation_J_per_m2": 0.29, "shortest_distance_across_A": 3.15, "interface_dipole_eV": -0.22, "alignment": null}, "standard_errors": {"valence_offset_eV": null, "conduction_offset_eV": null, "interface_dipole_eV": 0.2}, "definitions": {"valence_offset_eV": "The film's valence edge less the substrate's.", "conduction_offset_eV": "The film's conduction edge less the substrate's.", "work_of_separation_J_per_m2": "The energy to part the interface into two relaxed slabs, with the film still strained.", "shortest_distance_across_A": "The shortest distance between an atom of the substrate and one of the film.", "interface_dipole_eV": "How far joining raises the film's levels against the substrate's, from where a common vacuum level puts them.", "standard_errors": "Rough allowances for tied endings, a field in a slab, charge in r²SCAN's bands or a semimetal's gap on the k-mesh. They aren't statistical, and leave out the method's own error."}, "search": ["the learned potential PET-MAD, with D3's dispersion, relaxed 32 placings, and has a work of separation of 0.34 J/m² for this one", "Nb₂O₅ ends, before relaxing and in one cell of its face, in O₂, Nb₂ at 0.8 Å, O₂ at 1.2 Å, O₂ at 2.5 Å", "Sb₂Te₂Se ends, before relaxing and in one cell of its face, in Te, Sb at 1.7 Å"], "other_endings": [], "bonding": "shortest distance across 3.15 Å (Te–O, the film's atom first); contacts within 1.17 times their covalent radii and 0.7 Å of both atoms' shortest: none", "structure": {"cell_A": [[0.0, 11.089, 0.0], [-9.736, -5.545, 0.0], [0.0, 0.0, 61.44]], "symbols": "O O Nb Nb O O O O O O Nb Nb O O O O Nb Nb O O O O O O Nb Nb O O O O Nb Nb O O O O O O Nb Nb O O O O Nb Nb O O O O O O Nb Nb O O O O Nb Nb O O O O O O Nb Nb O O O O Nb Nb O O O O O O Nb Nb O O O O Nb Nb O O O O O O Nb Nb O O O O Nb Nb O O O O O O Nb Nb O O O O Nb Nb O O O O O O Nb Nb O O O O Nb Nb O O O O O O Nb Nb O O O O Nb Nb O O O O O O Nb Nb O O O O Nb Nb O O O O O O Nb Nb O O Te Sb Se Sb Te Te Sb Se Sb Te Te Sb Se Sb Te Te Sb Se Sb Te Te Sb Se Sb Te Te Sb Se Sb Te Te Sb Se Sb Te Te Sb Se Sb Te Te Sb Se Sb Te Te Sb Se Sb Te Te Sb Se Sb Te Te Sb Se Sb Te Te Sb Se Sb Te Te Sb Se Sb Te Te Sb Se Sb Te Te Sb Se Sb Te Te Sb Se Sb Te Te Sb Se Sb Te Te Sb Se Sb Te Te Sb Se Sb Te Te Sb Se Sb Te", "substrate_atoms": 168, "positions_from_the_learned_potential_A": [[-4.73, 5.12, 6.93], [-0.14, 2.35, 6.92], [-3.79, 3.54, 7.72], [-1.09, 0.77, 7.73], [-2.54, 2.12, 7.71], [-2.33, 4.9, 7.71], [-0.51, 0.87, 9.52], [-4.36, 3.64, 9.52], [-2.15, 2.78, 10.85], [-2.72, 5.55, 10.85], [-1.18, 1.32, 11.25], [-3.68, 4.09, 11.25], [-0.35, 4.97, 12.06], [-4.52, 2.2, 12.06], [-2.08, 1.14, 13.15], [-2.79, 3.91, 13.15], [-1.26, 4.81, 13.97], [-3.61, 2.03, 13.97], [-0.28, 3.34, 14.35], [-4.59, 0.57, 14.35], [-2.92, 2.5, 15.69], [-1.95, 5.27, 15.69], [-4.59, 4.43, 17.03], [-0.28, 1.66, 17.03], [-3.61, 2.97, 17.41], [-1.26, 0.19, 17.41], [-2.79, 1.09, 18.23], [-2.08, 3.86, 18.23], [-4.52, 2.79, 19.33], [-0.35, 0.03, 19.32], [-3.67, 0.9, 20.11], [-1.19, 3.68, 20.13], [-2.72, 4.99, 20.53], [-2.15, 2.22, 20.53], [-0.54, 4.12, 21.9], [-4.32, 1.36, 21.89], [-2.31, 0.14, 23.7], [-2.57, 2.93, 23.78], [-1.09, 4.26, 23.68], [-3.78, 1.47, 23.67], [-0.13, 2.64, 24.46], [-4.68, 5.38, 24.41], [-4.73, -0.42, 6.93], [-0.14, 7.89, 6.92], [-3.79, -2.01, 7.72], [-1.09, 6.31, 7.73], [-2.54, 7.67, 7.71], [-2.33, -0.65, 7.71], [-0.51, 6.41, 9.52], [-4.36, -1.9, 9.52], [-2.15, 8.32, 10.85], [-2.72, 0.01, 10.85], [-1.18, 6.86, 11.25], [-3.68, -1.45, 11.25], [-0.35, 10.52, 12.06], [-4.52, 7.74, 12.06], [-2.08, 6.69, 13.15], [-2.79, 9.46, 13.15], [-1.26, 10.35, 13.97], [-3.61, 7.58, 13.97], [-0.28, 8.89, 14.35], [-4.59, 6.12, 14.35], [-2.92, 8.04, 15.69], [-1.95, -0.27, 15.69], [-4.59, -1.12, 17.03], [-0.28, 7.2, 17.03], [-3.61, 8.51, 17.41], [-1.26, 5.74, 17.41], [-2.79, 6.63, 18.23], [-2.08, 9.4, 18.23], [-4.52, 8.35, 19.33], [-0.35, 5.57, 19.33], [-3.68, 6.45, 20.1], [-1.19, 9.22, 20.1], [-2.72, -0.56, 20.53], [-2.16, 7.76, 20.53], [-0.5, 9.7, 21.85], [-4.4, 6.91, 21.84], [-2.3, 5.72, 23.65], [-2.59, 8.49, 23.56], [-1.07, 9.79, 23.61], [-3.79, 7.04, 23.6], [-0.23, 8.17, 24.43], [-4.72, -0.12, 24.51], [-9.59, -0.42, 6.93], [-5.01, 7.89, 6.92], [-8.66, -2.01, 7.72], [-5.95, 6.31, 7.73], [-7.41, -3.42, 7.71], [-7.2, -0.65, 7.71], [-5.38, 6.41, 9.52], [-9.22, -1.9, 9.52], [-7.02, -2.77, 10.85], [-7.58, 0.01, 10.85], [-6.05, 6.86, 11.25], [-8.55, -1.45, 11.25], [-5.22, -0.57, 12.06], [-9.38, -3.35, 12.06], [-6.95, 6.69, 13.15], [-7.65, -1.63, 13.15], [-6.13, -0.74, 13.97], [-8.48, -3.51, 13.97], [-5.14, -2.2, 14.35], [-9.46, -4.97, 14.35], [-7.79, -3.04, 15.69], [-6.82, -0.27, 15.69], [-9.46, -1.12, 17.03], [-5.14, 7.2, 17.03], [-8.48, -2.58, 17.41], [-6.13, 5.74, 17.41], [-7.65, 6.63, 18.23], [-6.95, -1.69, 18.23], [-9.39, -2.74, 19.33], [-5.22, 5.57, 19.32], [-8.55, -4.64, 20.1], [-6.05, -1.86, 20.12], [-7.59, -0.56, 20.53], [-7.02, -3.32, 20.53], [-5.38, -1.4, 21.89], [-9.24, -4.17, 21.85], [-7.16, 5.71, 23.67], [-7.41, -2.62, 23.64], [-5.95, -1.29, 23.66], [-8.64, -4.07, 23.62], [-5.02, 8.17, 24.48], [-9.56, -0.13, 24.49], [-9.59, 5.12, 6.93], [-5.01, 2.35, 6.92], [-8.66, 3.54, 7.72], [-5.95, 0.77, 7.73], [-7.41, 2.12, 7.71], [-7.2, 4.9, 7.71], [-5.38, 0.87, 9.52], [-9.22, 3.64, 9.52], [-7.02, 2.78, 10.85], [-7.58, 5.55, 10.85], [-6.05, 1.32, 11.25], [-8.55, 4.09, 11.25], [-5.22, 4.97, 12.06], [-9.38, 2.2, 12.06], [-6.95, 1.14, 13.15], [-7.65, 3.91, 13.15], [-6.13, 4.81, 13.97], [-8.48, 2.03, 13.97], [-5.14, 3.34, 14.35], [-9.46, 0.57, 14.35], [-7.79, 2.5, 15.69], [-6.82, 5.27, 15.69], [-9.46, 4.43, 17.03], [-5.14, 1.66, 17.03], [-8.48, 2.97, 17.41], [-6.13, 0.19, 17.41], [-7.65, 1.09, 18.23], [-6.95, 3.86, 18.23], [-9.39, 2.79, 19.32], [-5.22, 0.03, 19.33], [-8.55, 0.9, 20.11], [-6.06, 3.67, 20.1], [-7.58, 4.99, 20.53], [-7.02, 2.21, 20.54], [-5.37, 4.14, 21.84], [-9.24, 1.35, 21.86], [-7.18, 0.16, 23.64], [-7.49, 2.95, 23.64], [-5.95, 4.25, 23.61], [-8.66, 1.48, 23.63], [-5.1, 2.63, 24.4], [-9.56, 5.4, 24.43], [-7.68, -3.55, 54.52], [-9.54, -1.97, 52.8], [-7.22, -1.18, 51.01], [-7.7, -3.57, 49.23], [-9.56, -2.0, 47.5], [-7.23, -1.19, 44.4], [-9.09, 0.39, 42.67], [-9.55, -1.99, 40.9], [-7.23, -1.2, 39.12], [-9.09, 0.38, 37.4], [-9.55, -1.98, 34.29], [-7.23, -1.19, 32.56], [-9.08, 0.4, 30.81], [-9.6, -2.01, 28.95], [-7.27, -1.21, 27.24], [-0.72, 9.92, 54.52], [-2.58, 0.41, 52.8], [-0.27, 1.19, 51.01], [-0.74, 9.89, 49.23], [-2.6, 0.38, 47.5], [-0.27, 1.19, 44.4], [-2.13, 2.77, 42.67], [-2.6, 0.39, 40.9], [-0.28, 1.18, 39.12], [-2.14, 2.76, 37.4], [-2.59, 0.4, 34.29], [-0.28, 1.18, 32.56], [-2.13, 2.77, 30.8], [-2.62, 0.37, 29.04], [-0.33, 1.15, 27.34], [-6.29, 3.58, 54.52], [-8.15, 5.16, 52.8], [-5.83, 5.94, 51.01], [-6.31, 3.55, 49.23], [-8.16, 5.13, 47.5], [-5.84, 5.94, 44.4], [-7.7, -3.57, 42.67], [-8.16, 5.14, 40.9], [-5.84, 5.93, 39.12], [-7.7, -3.58, 37.4], [-8.16, 5.15, 34.29], [-5.84, 5.94, 32.56], [-7.7, -3.56, 30.79], [-8.16, 5.16, 29.03], [-5.9, 5.92, 27.3], [-3.5, 6.75, 54.52], [-5.37, -2.76, 52.8], [-3.05, 9.11, 51.01], [-3.52, 6.72, 49.23], [-5.38, -2.79, 47.5], [-3.06, 9.11, 44.4], [-4.91, -0.4, 42.67], [-5.38, -2.78, 40.9], [-3.06, 9.1, 39.12], [-4.92, -0.41, 37.4], [-5.37, -2.77, 34.29], [-3.06, 9.1, 32.56], [-4.92, -0.43, 30.83], [-5.41, -2.76, 28.95], [-3.07, 9.11, 27.26], [-9.07, 0.41, 54.52], [-1.19, 7.53, 52.8], [-8.61, 2.78, 51.01], [-9.09, 0.39, 49.23], [-1.21, 7.51, 47.5], [-8.62, 2.77, 44.4], [-0.74, 9.9, 42.67], [-1.2, 7.52, 40.9], [-8.62, 2.76, 39.12], [-0.75, 9.88, 37.4], [-1.2, 7.53, 34.29], [-8.62, 2.77, 32.56], [-0.74, 9.84, 30.83], [-1.23, 7.54, 28.96], [-8.6, 2.76, 27.31], [-4.89, -0.38, 54.52], [-6.76, 1.2, 52.8], [-4.44, 1.98, 51.01], [-4.92, -0.41, 49.23], [-6.77, 1.17, 47.5], [-4.45, 1.98, 44.4], [-6.31, 3.56, 42.67], [-6.77, 1.18, 40.9], [-4.45, 1.97, 39.12], [-6.31, 3.55, 37.4], [-6.76, 1.19, 34.29], [-4.45, 1.98, 32.56], [-6.31, 3.53, 30.82], [-6.81, 1.16, 28.99], [-4.43, 1.93, 27.35], [-2.11, 2.79, 54.52], [-3.98, 4.37, 52.8], [-1.66, 5.15, 51.01], [-2.13, 2.76, 49.23], [-3.99, 4.34, 47.5], [-1.66, 5.15, 44.4], [-3.52, 6.73, 42.67], [-3.99, 4.35, 40.9], [-1.67, 5.14, 39.12], [-3.53, 6.72, 37.4], [-3.98, 4.36, 34.29], [-1.67, 5.14, 32.56], [-3.52, 6.74, 30.79], [-4.0, 4.35, 28.98], [-1.73, 5.11, 27.27]], "relaxed_positions_A": [[-4.73, 5.12, 6.93], [-0.14, 2.35, 6.92], [-3.79, 3.54, 7.72], [-1.09, 0.77, 7.73], [-2.54, 2.12, 7.71], [-2.33, 4.9, 7.71], [-0.51, 0.87, 9.52], [-4.36, 3.64, 9.52], [-2.15, 2.78, 10.85], [-2.72, 5.55, 10.85], [-1.18, 1.32, 11.25], [-3.68, 4.09, 11.25], [-0.35, 4.97, 12.06], [-4.52, 2.2, 12.06], [-2.08, 1.14, 13.15], [-2.79, 3.91, 13.15], [-1.26, 4.81, 13.97], [-3.61, 2.03, 13.97], [-0.28, 3.34, 14.35], [-4.59, 0.57, 14.35], [-2.92, 2.5, 15.69], [-1.95, 5.27, 15.69], [-4.59, 4.43, 17.03], [-0.28, 1.66, 17.03], [-3.61, 2.97, 17.41], [-1.26, 0.19, 17.41], [-2.79, 1.09, 18.23], [-2.08, 3.86, 18.23], [-4.52, 2.8, 19.32], [-0.35, 0.03, 19.31], [-3.69, 0.93, 20.14], [-1.18, 3.7, 20.15], [-2.72, 5.01, 20.52], [-2.16, 2.23, 20.52], [-0.55, 4.13, 21.9], [-4.32, 1.38, 21.88], [-2.32, 0.17, 23.66], [-2.6, 2.95, 23.77], [-1.11, 4.3, 23.71], [-3.79, 1.5, 23.69], [-0.16, 2.64, 24.44], [-4.66, 5.39, 24.38], [-4.73, -0.42, 6.93], [-0.14, 7.89, 6.92], [-3.79, -2.01, 7.72], [-1.09, 6.31, 7.73], [-2.54, 7.67, 7.71], [-2.33, -0.65, 7.71], [-0.51, 6.41, 9.52], [-4.36, -1.9, 9.52], [-2.15, 8.32, 10.85], [-2.72, 0.01, 10.85], [-1.18, 6.86, 11.25], [-3.68, -1.45, 11.25], [-0.35, 10.52, 12.06], [-4.52, 7.74, 12.06], [-2.08, 6.69, 13.15], [-2.79, 9.46, 13.15], [-1.26, 10.35, 13.97], [-3.61, 7.58, 13.97], [-0.28, 8.89, 14.35], [-4.59, 6.12, 14.35], [-2.92, 8.04, 15.69], [-1.95, -0.27, 15.69], [-4.59, -1.12, 17.03], [-0.28, 7.2, 17.03], [-3.61, 8.51, 17.41], [-1.26, 5.74, 17.41], [-2.79, 6.63, 18.23], [-2.08, 9.4, 18.23], [-4.52, 8.35, 19.32], [-0.35, 5.57, 19.32], [-3.69, 6.47, 20.12], [-1.18, 9.24, 20.12], [-2.72, -0.54, 20.52], [-2.16, 7.77, 20.52], [-0.5, 9.71, 21.84], [-4.41, 6.92, 21.83], [-2.29, 5.75, 23.62], [-2.61, 8.51, 23.49], [-1.1, 9.83, 23.62], [-3.8, 7.08, 23.61], [-0.28, 8.17, 24.4], [-4.71, -0.12, 24.48], [-9.59, -0.42, 6.93], [-5.01, 7.89, 6.92], [-8.66, -2.01, 7.72], [-5.95, 6.31, 7.73], [-7.41, -3.42, 7.71], [-7.2, -0.65, 7.71], [-5.38, 6.41, 9.52], [-9.22, -1.9, 9.52], [-7.02, -2.77, 10.85], [-7.58, 0.01, 10.85], [-6.05, 6.86, 11.25], [-8.55, -1.45, 11.25], [-5.22, -0.57, 12.06], [-9.38, -3.35, 12.06], [-6.95, 6.69, 13.15], [-7.65, -1.63, 13.15], [-6.13, -0.74, 13.97], [-8.48, -3.51, 13.97], [-5.14, -2.2, 14.35], [-9.46, -4.97, 14.35], [-7.79, -3.04, 15.69], [-6.82, -0.27, 15.69], [-9.46, -1.12, 17.03], [-5.14, 7.2, 17.03], [-8.48, -2.58, 17.41], [-6.13, 5.74, 17.41], [-7.65, 6.63, 18.23], [-6.95, -1.69, 18.23], [-9.39, -2.74, 19.32], [-5.22, 5.57, 19.31], [-8.56, -4.62, 20.12], [-6.04, -1.84, 20.15], [-7.59, -0.54, 20.53], [-7.03, -3.31, 20.52], [-5.39, -1.39, 21.89], [-9.24, -4.16, 21.85], [-7.17, 5.74, 23.65], [-7.43, -2.6, 23.62], [-5.98, -1.25, 23.69], [-8.66, -4.03, 23.64], [-5.04, 8.18, 24.46], [-9.54, -0.13, 24.46], [-9.59, 5.12, 6.93], [-5.01, 2.35, 6.92], [-8.66, 3.54, 7.72], [-5.95, 0.77, 7.73], [-7.41, 2.12, 7.71], [-7.2, 4.9, 7.71], [-5.38, 0.87, 9.52], [-9.22, 3.64, 9.52], [-7.02, 2.78, 10.85], [-7.58, 5.55, 10.85], [-6.05, 1.32, 11.25], [-8.55, 4.09, 11.25], [-5.22, 4.97, 12.06], [-9.38, 2.2, 12.06], [-6.95, 1.14, 13.15], [-7.65, 3.91, 13.15], [-6.13, 4.81, 13.97], [-8.48, 2.03, 13.97], [-5.14, 3.34, 14.35], [-9.46, 0.57, 14.35], [-7.79, 2.5, 15.69], [-6.82, 5.27, 15.69], [-9.46, 4.43, 17.03], [-5.14, 1.66, 17.03], [-8.48, 2.97, 17.41], [-6.13, 0.19, 17.41], [-7.65, 1.09, 18.23], [-6.95, 3.86, 18.23], [-9.39, 2.8, 19.32], [-5.22, 0.03, 19.33], [-8.56, 0.92, 20.13], [-6.05, 3.69, 20.12], [-7.58, 5.01, 20.52], [-7.03, 2.23, 20.53], [-5.38, 4.15, 21.84], [-9.25, 1.37, 21.85], [-7.18, 0.19, 23.61], [-7.51, 2.98, 23.6], [-5.96, 4.29, 23.63], [-8.68, 1.53, 23.65], [-5.14, 2.64, 24.38], [-9.55, 5.4, 24.4], [-7.63, -3.58, 54.51], [-9.5, -2.01, 52.8], [-7.18, -1.22, 51.01], [-7.66, -3.61, 49.22], [-9.51, -2.03, 47.5], [-7.19, -1.22, 44.39], [-9.04, 0.36, 42.66], [-9.51, -2.02, 40.89], [-7.19, -1.23, 39.12], [-9.05, 0.34, 37.39], [-9.5, -2.01, 34.28], [-7.19, -1.23, 32.56], [-9.04, 0.36, 30.78], [-9.57, -2.04, 28.97], [-7.21, -1.25, 27.23], [-0.68, 9.88, 54.51], [-2.54, 0.37, 52.8], [-0.22, 1.16, 51.01], [-0.7, 9.86, 49.22], [-2.56, 0.34, 47.5], [-0.23, 1.15, 44.39], [-2.09, 2.73, 42.66], [-2.55, 0.35, 40.89], [-0.24, 1.14, 39.12], [-2.09, 2.72, 37.39], [-2.55, 0.36, 34.28], [-0.24, 1.15, 32.56], [-2.08, 2.74, 30.77], [-2.58, 0.34, 29.06], [-0.27, 1.11, 27.34], [-6.24, 3.55, 54.51], [-8.11, 5.12, 52.8], [-5.79, 5.91, 51.01], [-6.26, 3.52, 49.22], [-8.12, 5.1, 47.5], [-5.79, 5.91, 44.39], [-7.65, -3.6, 42.66], [-8.12, 5.11, 40.89], [-5.8, 5.9, 39.12], [-7.66, -3.62, 37.39], [-8.11, 5.12, 34.28], [-5.8, 5.9, 32.56], [-7.65, -3.6, 30.76], [-8.13, 5.12, 29.04], [-5.88, 5.87, 27.3], [-3.46, 6.71, 54.51], [-5.32, -2.8, 52.8], [-3.0, 9.08, 51.01], [-3.48, 6.69, 49.22], [-5.34, -2.82, 47.5], [-3.01, 9.08, 44.39], [-4.87, -0.44, 42.66], [-5.33, -2.82, 40.89], [-3.02, 9.06, 39.12], [-4.88, -0.45, 37.39], [-5.33, -2.81, 34.28], [-3.02, 9.07, 32.56], [-4.88, -0.47, 30.8], [-5.38, -2.8, 28.96], [-3.01, 9.07, 27.25], [-9.02, 0.38, 54.51], [-1.15, 7.5, 52.8], [-8.57, 2.74, 51.01], [-9.05, 0.35, 49.22], [-1.17, 7.47, 47.5], [-8.58, 2.74, 44.39], [-0.7, 9.86, 42.66], [-1.16, 7.48, 40.89], [-8.58, 2.73, 39.12], [-0.7, 9.85, 37.39], [-1.16, 7.49, 34.28], [-8.58, 2.73, 32.56], [-0.71, 9.79, 30.8], [-1.19, 7.51, 28.97], [-8.55, 2.71, 27.29], [-4.85, -0.41, 54.51], [-6.71, 1.16, 52.8], [-4.4, 1.95, 51.01], [-4.87, -0.44, 49.22], [-6.73, 1.14, 47.5], [-4.4, 1.95, 44.39], [-6.26, 3.52, 42.66], [-6.73, 1.15, 40.89], [-4.41, 1.94, 39.12], [-6.27, 3.51, 37.39], [-6.72, 1.15, 34.28], [-4.41, 1.94, 32.56], [-6.27, 3.49, 30.79], [-6.77, 1.14, 29.01], [-4.38, 1.89, 27.34], [-2.07, 2.75, 54.51], [-3.93, 4.33, 52.8], [-1.61, 5.12, 51.01], [-2.09, 2.73, 49.22], [-3.95, 4.3, 47.5], [-1.62, 5.12, 44.39], [-3.48, 6.69, 42.66], [-3.94, 4.31, 40.89], [-1.63, 5.1, 39.12], [-3.49, 6.68, 37.39], [-3.94, 4.32, 34.28], [-1.63, 5.11, 32.56], [-3.48, 6.7, 30.77], [-3.98, 4.31, 28.99], [-1.7, 5.06, 27.25]], "largest_force_eV_per_A": 0.043}, "notes_on_the_results": {"warnings": ["Alone, the slab of Nb₂O₅ has states deep in its gap, as a face that isn't fully reconstructed does. Its bare levels, the dipole and the work may therefore be far from a real surface's, and so may the line-up where the crystals hardly bond.", "Over the whole zone, and with spin–orbit coupling, HSE06 leaves Sb₂Te₂Se next to no gap, so it has no band edges to line up."], "why_null": "Values of hse06_gap_eV, bare_ionisation_energy_eV, bare_electron_affinity_eV, valence_offset_eV, conduction_offset_eV and alignment that aren't known to be sound are left out."}, "run_times": ["structure search with the learned potential PET-MAD and D3 (273 atoms): 395 s on 16 vCPUs (Intel Xeon).", "r²SCAN+rVV10 potentials and edges of a bulk crystal in our DFT code, 2 runs (5 to 14 atoms): 8 to 9 s each on 16 vCPUs (AMD EPYC, Intel Xeon).", "HSE06 band edges of a bulk crystal in our DFT code, 2 runs (5 to 14 atoms): 10 to 19 s each on 16 vCPUs (AMD EPYC, Intel Xeon).", "r²SCAN+rVV10 relaxation of a slab in our DFT code, 3 runs (105 to 273 atoms): 74 to 846 s each on 16 vCPUs (AMD EPYC, Intel Xeon).", "r²SCAN+rVV10 single point of a slab in our DFT code, 3 runs (105 to 273 atoms): 76 to 365 s each on 16 vCPUs (AMD EPYC, Intel Xeon).", "HSE06 band edges of Nb₂O₅, at listed points and over the zone, in our DFT code (14 atoms): 18 s on 16 vCPUs (AMD EPYC).", "HSE06 band edges of Sb₂Te₂Se, at listed points and over the zone, in our DFT code (5 atoms): 17 s on 16 vCPUs (AMD EPYC).", "HSE06 band edges of Sb₂Te₂Se over the zone, without and with spin–orbit coupling, each started from r²SCAN, in our DFT code (5 atoms): 66 s on 16 vCPUs (Intel Xeon)."]}